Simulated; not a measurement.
{"series": "Adsorption of compounds of W on Si₀.₅Ge₀.₅(100), with OH on each dimer's Si and H on its Ge, on alternate sides of the row", "what_changes": "the ligands", "about": "These values are gathered from the members' own records, and the series may have further members that aren't given here. A pair of members is compared in the methods that have both. The methods disagree on it if two put it in opposite orders, each by more than any stated margin, and it's otherwise too close to tell if one is within that margin. Signs are counted likewise. A percentage is null where the mean size is within the margin. Agreement between methods doesn't show that they're right.", "quantities": [{"quantity": "adsorption energy, in eV", "methods_and_checks": ["Plane-wave PAW DFT, with one adsorbate in a periodic slab's cell. A learned potential proposed the poses, r²SCAN+rVV10 relaxed the best, and the other functionals took its lowest structure, which they relaxed again on metals and left as it was elsewhere, so another form may be lower in them. Each value is for the lowest structure found in which the adsorbate stays whole, counted from the clean slab and the free adsorbate, and is negative for binding. A member that reacted in every start, or in effect in its lowest structure, is missing. Reactions weren't searched for and no barrier was calculated, so a member with no remark on a lower product may be only metastable too. Members can also differ in their cell, as each one's coverage shows, and unlike surfaces in their slab's thickness and in how fully they're ended."], "members": [{"member": "WCl5", "note": "0.8 per nm²; W bonded to the surface's O at 2.14 Å, hydrogen-bonded; its class is unchecked against measurements; its own record has a doubt", "r²SCAN+rVV10": -1.35, "rev-vdW-DF2": -1.23, "RPBE-D3": -1.21, "HSE06-D3": -1.51}, {"member": "WF6", "note": "0.8 per nm²; W bonded to the surface's O at 2.21 Å, hydrogen-bonded, reaching below the outermost atoms; its class is unchecked against measurements", "r²SCAN+rVV10": -0.65, "rev-vdW-DF2": -0.39, "RPBE-D3": -0.2, "HSE06-D3": -0.59, "ωB97M-V": -0.65}, {"member": "W(CO)6", "note": "0.8 per nm²; hydrogen-bonded; its class is unchecked against measurements", "r²SCAN+rVV10": -0.63, "rev-vdW-DF2": -0.51, "RPBE-D3": -0.56, "HSE06-D3": -0.72, "ωB97M-V": -0.7}, {"member": "W(NtBu)2(NMe2)2", "note": "0.4 per nm²; hydrogen-bonded; its class is unchecked against measurements", "r²SCAN+rVV10": -0.97, "rev-vdW-DF2": -0.85, "RPBE-D3": -0.89, "HSE06-D3": -1.05, "ωB97M-V": -1.04}], "agreement": {"margin": 0.05, "all methods": {"on_each_member's_sign": {"agree": 4, "disagree": 0}, "on_each_pair's_order": {"agree": 5, "disagree": 0, "too_close_to_tell": 1}}, "rev-vdW-DF2 against r²SCAN+rVV10": {"on_each_member's_sign": {"agree": 4, "disagree": 0}, "on_each_pair's_order": {"agree": 5, "disagree": 0, "too_close_to_tell": 1}, "mean_difference": 0.155, "mean_absolute_difference_as_percent_of_the_mean_size": 17.2, "mean_absolute_difference_in_changes_between_members_as_percent_of_their_mean_size": 16.9}, "RPBE-D3 against r²SCAN+rVV10": {"on_each_member's_sign": {"agree": 4, "disagree": 0}, "on_each_pair's_order": {"agree": 5, "disagree": 0, "too_close_to_tell": 1}, "mean_difference": 0.185, "mean_absolute_difference_as_percent_of_the_mean_size": 20.6, "mean_absolute_difference_in_changes_between_members_as_percent_of_their_mean_size": 48.4}, "HSE06-D3 against r²SCAN+rVV10": {"on_each_member's_sign": {"agree": 4, "disagree": 0}, "on_each_pair's_order": {"agree": 5, "disagree": 0, "too_close_to_tell": 1}, "mean_difference": -0.0675, "mean_absolute_difference_as_percent_of_the_mean_size": 10.8, "mean_absolute_difference_in_changes_between_members_as_percent_of_their_mean_size": 27.0}, "ωB97M-V against r²SCAN+rVV10": {"on_each_member's_sign": {"agree": 3, "disagree": 0}, "on_each_pair's_order": {"agree": 2, "disagree": 0, "too_close_to_tell": 1}, "mean_difference": -0.0467, "mean_absolute_difference_as_percent_of_the_mean_size": 6.2, "mean_absolute_difference_in_changes_between_members_as_percent_of_their_mean_size": 20.6}}}]}